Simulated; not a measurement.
{"formula": "In(SO4)(OH)", "space_group": "C2/c", "property": "Bader charges", "method": {"name": "r²SCAN, with Bader's analysis of the density", "program": "our DFT code", "known_error": "In our tests on over 100 crystals, our DFT code's and VASP's mean charges of an element differed by 0.01 e in the median, and by about 0.3 e at most, in perchlorates, where our DFT code's match a calculation with all the electrons."}, "notes": ["Sites are numbered by element in the order of the structure's list, and are given only where an element's atoms differ by 0.05 e or more.", "A Bader charge is not an oxidation state: in a salt it's usually smaller, and in an alloy it also counts how the atoms share the space.", "Our own script averages the atoms' charges, and gives any maximum of the density on a bond between two like atoms of a non-metal or metalloid to those atoms.", "The remaining notes are on the crystal's structure and ground state.", "The gap in r²SCAN is typically 20 to 30% too narrow, by our tests."], "values": {"mean_charges_e": {"In": 2.15, "H": 0.63, "S": 4.13, "O": -1.38}, "charges_of_unlike_sites_e": {"O1": -1.25, "O2": -1.41, "O3": -1.42}, "mean_basin_volumes_Å3": {"In": 11.4, "H": 1.8, "S": 3.4, "O": 15.8}}, "structure": {"cell": {"a": 7.757, "b": 7.36, "c": 7.725, "beta": 119.97}, "sites": [["In", "4c", 0.25, 0.25, 0], ["H", "4e", 0, 0.5141, 0.25], ["S", "4e", 0, 0.141, 0.25], ["O", "4e", 0, 0.6457, 0.25], ["O", "8f", 0.0921, 0.2626, 0.1672], ["O", "8f", 0.1532, 0.0272, 0.4107]], "relaxed_in": "r²SCAN", "starting_structure": "a guess, made by putting other elements into another crystal's structure, and relaxing or resizing it with learned potentials"}, "ground_state": {"method": "r²SCAN", "program": "our DFT code", "energy_above_hull_meV_per_atom": 0, "magnetic_order": "none"}, "run_times": {"this_property": ["Our DFT code, r²SCAN single point with Bader charges (16 atoms, 200 k-points): 6 s on 16 vCPUs (AMD EPYC)."]}}